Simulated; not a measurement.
{"series": "Adsorption of AlMe3 on Si(100), beyond DFT", "what_changes": "how the surface is ended", "about": "These values are gathered from the members' own records, and the series may have further members that aren't given here. A pair of members is compared in the methods that have both. The methods disagree on it if two put it in opposite orders, each by more than any stated margin, and it's otherwise too close to tell if one is within that margin. Signs are counted likewise. A percentage is null where the mean size is within the margin. Agreement between methods doesn't show that they're right.", "quantities": [{"quantity": "adsorption energy, in eV", "methods_and_checks": ["Plane-wave PAW DFT, with one adsorbate in a periodic slab's cell. A learned potential proposed the poses, r²SCAN+rVV10 relaxed the best, and the other functionals took its lowest structure, which they relaxed again on metals and left as it was elsewhere, so another form may be lower in them. Each value is for the lowest structure found in which the adsorbate stays whole, counted from the clean slab and the free adsorbate, and is negative for binding. A member that reacted in every start, or in effect in its lowest structure, is missing. Reactions weren't searched for and no barrier was calculated, so a member with no remark on a lower product may be only metastable too. Members can also differ in their cell, as each one's coverage shows, and unlike surfaces in their slab's thickness and in how fully they're ended. The methods beyond DFT are single points on r²SCAN+rVV10's structures. The RPA takes the whole slab and PBEsol's orbitals, and rSE adds renormalised single excitations. A CCSD(T)-corrected value is RPA+rSE's on the slab, or failing that r²SCAN+rVV10's, plus CCSD(T)'s difference from it on a capped cluster."], "members": [{"member": "Si(100)-(2×1), with one Br on each dimer atom", "note": "0.8 per nm²; Al partly bonded to the surface's Br at 3.06 Å; counted from the monomer, though its vapour can be largely dimers; the search also met a lower product of a reaction, at -1.48 eV in r²SCAN+rVV10; in r²SCAN+rVV10 its class is unchecked against measurements; in CCSD(T) its class is unchecked against measurements", "CCSD(T)-corrected": -0.41, "RPA+rSE": -0.42, "RPA": -0.31, "r²SCAN+rVV10": -0.44, "rev-vdW-DF2": -0.38, "RPBE-D3": -0.38, "HSE06-D3": -0.5, "ωB97M-V": -0.48}, {"member": "Si(100)-(2×1), with one Cl on each dimer atom", "note": "0.8 per nm²; no bond to the surface; counted from the monomer, though its vapour can be largely dimers; the search also met a lower product of a reaction, at -1.43 eV in r²SCAN+rVV10; in r²SCAN+rVV10 its class is unchecked against measurements; in CCSD(T) its class is unchecked against measurements", "CCSD(T)-corrected": -0.36, "RPA+rSE": -0.38, "RPA": -0.28, "r²SCAN+rVV10": -0.38, "rev-vdW-DF2": -0.34, "RPBE-D3": -0.31, "HSE06-D3": -0.43, "ωB97M-V": -0.42}, {"member": "Si(100)-(2×1), with one F on each dimer atom", "note": "0.8 per nm²; Al bonded to the surface's F at 2.07 Å; counted from the monomer, though its vapour can be largely dimers; the search also met a lower product of a reaction, at -2.27 eV in r²SCAN+rVV10; in r²SCAN+rVV10 its class is unchecked against measurements; in CCSD(T) its class is unchecked against measurements", "CCSD(T)-corrected": -0.58, "RPA+rSE": -0.64, "RPA": -0.37, "r²SCAN+rVV10": -0.63, "rev-vdW-DF2": -0.47, "RPBE-D3": -0.28, "HSE06-D3": -0.61, "ωB97M-V": -0.69}, {"member": "Si(100)-(2×1), with one H on each dimer atom", "note": "0.8 per nm²; Al partly bonded to the surface's H at 2.00 Å; counted from the monomer, though its vapour can be largely dimers; in r²SCAN+rVV10 its class is unchecked against measurements; in CCSD(T) its class is unchecked against measurements", "CCSD(T)-corrected": -0.49, "RPA+rSE": -0.53, "RPA": -0.38, "r²SCAN+rVV10": -0.51, "rev-vdW-DF2": -0.49, "RPBE-D3": -0.44, "HSE06-D3": -0.64, "ωB97M-V": -0.58}, {"member": "Si(100)-(2×1), with one NH₂ and one H on each dimer, and every NH₂ on the same side of the row", "note": "0.8 per nm²; Al bonded to the surface's N at 2.04 Å; counted from the monomer, though its vapour can be largely dimers; in r²SCAN+rVV10 its class is unchecked against measurements; in CCSD(T) its class is unchecked against measurements", "CCSD(T)-corrected": -1.32, "RPA+rSE": -1.36, "RPA": -1.19, "r²SCAN+rVV10": -1.36, "rev-vdW-DF2": -1.22, "RPBE-D3": -1.19, "HSE06-D3": -1.42, "ωB97M-V": -1.38}, {"member": "Si(100)-(2×1), with one OH and one H on each dimer, and every OH on the same side of the row", "note": "0.8 per nm²; Al bonded to the surface's O at 1.95 Å; counted from a metastable form of the clean slab; counted from the monomer, though its vapour can be largely dimers; the search also met a lower product of a reaction, at -1.91 eV in r²SCAN+rVV10; in r²SCAN+rVV10 its class is unchecked against measurements; in CCSD(T) its class is unchecked against measurements", "CCSD(T)-corrected": -1.25, "RPA+rSE": -1.28, "RPA": -1.09, "r²SCAN+rVV10": -1.3, "rev-vdW-DF2": -1.15, "RPBE-D3": -1.03, "HSE06-D3": -1.31, "ωB97M-V": -1.34}], "agreement": {"margin": 0.05, "all methods": {"on_each_member's_sign": {"agree": 6, "disagree": 0}, "on_each_pair's_order": {"agree": 10, "disagree": 2, "too_close_to_tell": 3}}, "RPA+rSE against CCSD(T)-corrected": {"on_each_member's_sign": {"agree": 6, "disagree": 0}, "on_each_pair's_order": {"agree": 14, "disagree": 0, "too_close_to_tell": 1}, "mean_difference": -0.0333, "mean_absolute_difference_as_percent_of_the_mean_size": 4.5, "mean_absolute_difference_in_changes_between_members_as_percent_of_their_mean_size": 4.3}, "RPA against CCSD(T)-corrected": {"on_each_member's_sign": {"agree": 6, "disagree": 0}, "on_each_pair's_order": {"agree": 13, "disagree": 0, "too_close_to_tell": 2}, "mean_difference": 0.132, "mean_absolute_difference_as_percent_of_the_mean_size": 17.9, "mean_absolute_difference_in_changes_between_members_as_percent_of_their_mean_size": 11.5}, "r²SCAN+rVV10 against CCSD(T)-corrected": {"on_each_member's_sign": {"agree": 6, "disagree": 0}, "on_each_pair's_order": {"agree": 14, "disagree": 0, "too_close_to_tell": 1}, "mean_difference": -0.035, "mean_absolute_difference_as_percent_of_the_mean_size": 4.8, "mean_absolute_difference_in_changes_between_members_as_percent_of_their_mean_size": 3.4}, "rev-vdW-DF2 against CCSD(T)-corrected": {"on_each_member's_sign": {"agree": 6, "disagree": 0}, "on_each_pair's_order": {"agree": 13, "disagree": 0, "too_close_to_tell": 2}, "mean_difference": 0.06, "mean_absolute_difference_as_percent_of_the_mean_size": 8.2, "mean_absolute_difference_in_changes_between_members_as_percent_of_their_mean_size": 11.6}, "RPBE-D3 against CCSD(T)-corrected": {"on_each_member's_sign": {"agree": 6, "disagree": 0}, "on_each_pair's_order": {"agree": 11, "disagree": 2, "too_close_to_tell": 2}, "mean_difference": 0.13, "mean_absolute_difference_as_percent_of_the_mean_size": 17.7, "mean_absolute_difference_in_changes_between_members_as_percent_of_their_mean_size": 26.2}, "HSE06-D3 against CCSD(T)-corrected": {"on_each_member's_sign": {"agree": 6, "disagree": 0}, "on_each_pair's_order": {"agree": 13, "disagree": 0, "too_close_to_tell": 2}, "mean_difference": -0.0833, "mean_absolute_difference_as_percent_of_the_mean_size": 11.3, "mean_absolute_difference_in_changes_between_members_as_percent_of_their_mean_size": 10.0}, "ωB97M-V against CCSD(T)-corrected": {"on_each_member's_sign": {"agree": 6, "disagree": 0}, "on_each_pair's_order": {"agree": 13, "disagree": 0, "too_close_to_tell": 2}, "mean_difference": -0.08, "mean_absolute_difference_as_percent_of_the_mean_size": 10.9, "mean_absolute_difference_in_changes_between_members_as_percent_of_their_mean_size": 4.9}}}]}